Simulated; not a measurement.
{"formula": "GeAsS", "space_group": "Pnna", "property": "dielectric response", "method": {"name": "r²SCAN perturbation theory for the field, and r²SCAN+rVV10 finite displacements for the vibrations, at 0 K", "program": "dft", "known_error": "In our tests against measurements, in r²SCAN, electronic permittivities of main-group and closed-shell compounds were typically 4% too high (65 crystals), and static ones under 20 were 4% off (85, mostly measured at room temperature)."}, "notes": ["The indices and the reflectance, at normal incidence, hold well below the gap and above the vibrations, and the polarisability is by Clausius and Mossotti's relation. A single permittivity is a mean over directions, and the single index and the reflectance follow from the mean electronic permittivity. The principal indices are listed lowest first, and the birefringence is their spread.", "Tensors have x along a and y in the plane of a and b, and a Born tensor is that of the atom at its site's listed position, with a row for each direction of the field. An element's sites are numbered in the structure's order.", "The listed frequencies are harmonic, at Γ and transverse, with each degenerate set given once. Stability away from Γ wasn't calculated.", "The remaining notes are on the crystal's structure and ground state.", "The gap in r²SCAN+rVV10 is typically 20 to 30% too narrow, by our tests."], "values": {"static_permittivity": 10.2, "electronic_permittivity": 7.81, "ionic_permittivity": 2.35, "refractive_index": 2.79, "principal_refractive_indices": [2.542, 2.897, 2.929], "birefringence": 0.387, "reflectance_below_the_gap": 0.224, "electronic_polarisability_Å3_per_formula_unit": 12.0, "static_permittivity_tensor": [[11.4, 0, 0], [0, 12.3, 0], [0, 0, 6.82]], "electronic_permittivity_tensor": [[8.39, 0, 0], [0, 8.58, 0], [0, 0, 6.46]], "born_charges_e": [{"site": "Ge1", "mean": 2.14, "tensor": [[3.04, 0.07, 0], [0.57, 2.35, 0], [0, 0, 1.02]]}, {"site": "Ge2", "mean": 1.94, "tensor": [[2.15, 0, 0], [0, 2.88, 0.11], [0, -0.25, 0.81]]}, {"site": "As", "mean": -0.31, "tensor": [[-0.59, -0.58, -0.04], [-0.26, -0.55, -0.06], [-0.22, 0.16, 0.21]]}, {"site": "S", "mean": -1.73, "tensor": [[-2.0, 0.46, -0.1], [0.47, -2.07, -0.44], [-0.15, -0.34, -1.12]]}], "infrared_active_frequencies_cm-1": [47, 79, 99, 101, 108, 109, 116, 143, 153, 156, 172, 172, 220, 221, 238, 238, 240, 272, 284, 346, 347, 371, 388, 391, 409], "permittivity_that_each_adds": [0.29, 0.07, 0.01, 0.0, 0.0, 0.32, 0.02, 0.5, 0.03, 0.09, 0.02, 0.0, 0.02, 0.01, 0.03, 0.0, 0.23, 0.12, 0.0, 0.2, 0.19, 0.0, 0.03, 0.1, 0.07], "other_optical_frequencies_cm-1": [30, 35, 47, 50, 63, 63, 89, 98, 103, 108, 111, 112, 113, 113, 147, 157, 158, 159, 163, 167, 176, 217, 219, 219, 219, 236, 236, 238, 238, 243, 250, 251, 272, 284, 349, 349, 366, 367, 373, 379, 382, 386, 389, 416], "highest_polar_longitudinal_frequency_cm-1": 415}, "structure": {"cell": {"a": 4.981, "b": 10.004, "c": 11.635}, "sites": [["Ge", "4c", 0.25, 0, 0.2373], ["Ge", "4d", 0.6909, 0.25, 0.25], ["As", "8e", 0.0814, 0.5897, 0.8751], ["S", "8e", 0.0743, 0.651, 0.3811]], "relaxed_in": "r²SCAN+rVV10", "starting_structure": "a guess, made by putting other elements into another crystal's structure, and relaxing or resizing it with learned potentials"}, "ground_state": {"method": "r²SCAN+rVV10", "program": "dft", "energy_above_hull_meV_per_atom": 0, "magnetic_order": "none"}, "notes_on_the_results": {"notes": ["Light that passes straight through the layers has indices of 2.897 and 2.929, which differ by 0.032.", "For a field straight across the layers the static permittivity is 6.82. Of the 2.35 that the ions add to the mean permittivity, 0.50 comes from the vibration at 143 cm⁻¹ (kinetic energy 66% S, 21% As and 13% Ge), 0.32 from that at 109 cm⁻¹ (60% S, 26% As and 14% Ge) and 0.29 from that at 47 cm⁻¹ (39% As, 31% S and 30% Ge). The polar vibrations' mean frequency, weighted by what each adds and taken over inverse squares, is 104 cm⁻¹.", "The lowest optical vibration's kinetic energy is 45% Ge, 30% As and 24% S, and the highest one's 61% S and 38% Ge.", "The structure's symmetry forbids piezoelectricity."]}, "run_times": {"this_property": ["r²SCAN+rVV10 finite-difference Γ-point phonons with their ground state (24 atoms, 36 k-points): 3.5 min on 16 vCPUs (AMD EPYC).", "r²SCAN DFPT permittivity and Born charges with their ground state (24 atoms, 36 k-points, further k-points of its own for the field's response): 81 s on 16 vCPUs (AMD EPYC).", "Together these used 77 vCPU-minutes."]}}